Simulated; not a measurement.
{"series": "In clusters on bare Ge(100), with buckled dimers (p(2×2))", "what_changes": "the number of atoms", "about": "These values are gathered from the members' own records, and the series may have further members that aren't given here. A pair of members is compared in the methods that have both. The methods disagree on it if two put it in opposite orders, each by more than any stated margin, and it's otherwise too close to tell if one is within that margin. Signs are counted likewise. A percentage is null where the mean size is within the margin. Agreement between methods doesn't show that they're right.", "quantities": [{"quantity": "binding of the last atom, against a lone adatom, in eV", "methods_and_checks": ["Slab DFT in our DFT code, on the lowest flat and heaped clusters that a search with learned potentials and DFT found. Each semilocal method relaxed those, and any hybrid's or VASP's values are single points. A positive binding is a gain. One that breaks or much stretches a bond of the slab counts as reacted, and is used only where no other was found, or where most clusters react. A cluster is heaped if an atom sits on top of others, or stands over 1.2 Å above one and clearly further from the slab, so an upright one counts. Any other is called flat, and can be tilted, puckered or even three-dimensional. Either may be a saddle. This method missed our own marks against measurements. In r²SCAN+rVV10, dimers' binding on metals had a median error of 47% (0.09 eV; always guessing the measured median gives 34%), too strong in 6 of 14, with the right sign in 10 of 11 changes over 0.1 eV. Lone atoms' binding, nearly all on metals, had a median error of 26% (0.53 eV; always guessing the measured median gives 15%), too strong in 21 of 26, with the right sign in 48 of 62 changes over 0.1 eV. Whether the flat cluster of six is the lower gave the observed wetting in 50 of 59 pairs, and wrongly said 'wets' in 9 and 'does not wet' in 0, while guessing that metals alone are wetted gets 50. No nitride, silica or passivated face was among these. The search can miss a form's lowest cluster, and the slab, its mesh or a sheet's cell can be too small. A search of twice the effort from another seed, on 25 random pairs whose surface mostly stays intact, ended over 0.1 eV lower for 8 of 129 structures and as much higher for 1 (by at most 1.2 eV, or 11% of that one's binding against free atoms). It found 6 forms that the first hadn't, and missed 3. With a denser mesh (and a metal one layer thicker) or a wider sheet, the binding per atom of 12 clusters of four against free atoms moved by at most 0.09 eV (2%). Heaped less flat moved by at most 0.11 eV (10% of its mean size), but for one case whose new search missed the lowest heap, by 2.0 eV."], "members": [{"member": "2 atoms", "note": "In rev-vdW-DF2 its lone adatom is another, from a wider search. Its own record lists doubts.", "r²SCAN+rVV10": 0.67, "PBEsol": 0.48, "rev-vdW-DF2": 0.19, "HSE06+D3(BJ)": 0.71}, {"member": "3 atoms", "note": "In rev-vdW-DF2 its lone adatom is another, from a wider search. Its own record lists doubts.", "r²SCAN+rVV10": 0.39, "PBEsol": 0.2, "rev-vdW-DF2": 0.01}, {"member": "4 atoms", "note": "In rev-vdW-DF2 its lone adatom is another, from a wider search. Its own record lists doubts.", "r²SCAN+rVV10": 0.35, "PBEsol": 0.4, "rev-vdW-DF2": 0.23}, {"member": "5 atoms", "note": "Its flat form's atoms differ in height by 1.2 Å, so that form isn't a level layer. In rev-vdW-DF2 its lone adatom is another, from a wider search. Its own record lists doubts.", "r²SCAN+rVV10": 0.38, "PBEsol": 0.34, "rev-vdW-DF2": 0.17}, {"member": "6 atoms", "note": "Its flat form's atoms differ in height by 1.3 Å, so that form isn't a level layer. In rev-vdW-DF2 its lone adatom is another, from a wider search.", "r²SCAN+rVV10": 0.31, "PBEsol": 0.18, "rev-vdW-DF2": 0.15}], "agreement": {"margin": 0.05, "all methods": {"on_each_member's_sign": {"agree": 4, "disagree": 0, "too_close_to_tell": 1}, "on_each_pair's_order": {"agree": 1, "disagree": 1, "too_close_to_tell": 8}}, "PBEsol against r²SCAN+rVV10": {"on_each_member's_sign": {"agree": 5, "disagree": 0}, "on_each_pair's_order": {"agree": 5, "disagree": 0, "too_close_to_tell": 5}, "mean_difference": -0.1, "mean_absolute_difference_as_percent_of_the_mean_size": 28.6, "mean_absolute_difference_in_changes_between_members_as_percent_of_their_mean_size": 82.9}, "rev-vdW-DF2 against r²SCAN+rVV10": {"on_each_member's_sign": {"agree": 4, "disagree": 0, "too_close_to_tell": 1}, "on_each_pair's_order": {"agree": 1, "disagree": 1, "too_close_to_tell": 8}, "mean_difference": -0.27, "mean_absolute_difference_as_percent_of_the_mean_size": 64.3, "mean_absolute_difference_in_changes_between_members_as_percent_of_their_mean_size": 123.7}}}, {"quantity": "heaped less flat, for the whole cluster (positive if flat is lower), in eV", "methods_and_checks": ["Slab DFT in our DFT code, on the lowest flat and heaped clusters that a search with learned potentials and DFT found. Each semilocal method relaxed those, and any hybrid's or VASP's values are single points. A positive binding is a gain. One that breaks or much stretches a bond of the slab counts as reacted, and is used only where no other was found, or where most clusters react. A cluster is heaped if an atom sits on top of others, or stands over 1.2 Å above one and clearly further from the slab, so an upright one counts. Any other is called flat, and can be tilted, puckered or even three-dimensional. Either may be a saddle. This method missed our own marks against measurements. In r²SCAN+rVV10, dimers' binding on metals had a median error of 47% (0.09 eV; always guessing the measured median gives 34%), too strong in 6 of 14, with the right sign in 10 of 11 changes over 0.1 eV. Lone atoms' binding, nearly all on metals, had a median error of 26% (0.53 eV; always guessing the measured median gives 15%), too strong in 21 of 26, with the right sign in 48 of 62 changes over 0.1 eV. Whether the flat cluster of six is the lower gave the observed wetting in 50 of 59 pairs, and wrongly said 'wets' in 9 and 'does not wet' in 0, while guessing that metals alone are wetted gets 50. No nitride, silica or passivated face was among these. The search can miss a form's lowest cluster, and the slab, its mesh or a sheet's cell can be too small. A search of twice the effort from another seed, on 25 random pairs whose surface mostly stays intact, ended over 0.1 eV lower for 8 of 129 structures and as much higher for 1 (by at most 1.2 eV, or 11% of that one's binding against free atoms). It found 6 forms that the first hadn't, and missed 3. With a denser mesh (and a metal one layer thicker) or a wider sheet, the binding per atom of 12 clusters of four against free atoms moved by at most 0.09 eV (2%). Heaped less flat moved by at most 0.11 eV (10% of its mean size), but for one case whose new search missed the lowest heap, by 2.0 eV."], "members": [{"member": "3 atoms", "note": "In rev-vdW-DF2 its lone adatom is another, from a wider search. Its own record lists doubts.", "r²SCAN+rVV10": 1.44, "PBEsol": 1.17, "rev-vdW-DF2": 1.02}, {"member": "4 atoms", "note": "In rev-vdW-DF2 its lone adatom is another, from a wider search. Its own record lists doubts.", "r²SCAN+rVV10": 1.37, "PBEsol": 1.32, "rev-vdW-DF2": 1.03, "HSE06+D3(BJ)": 1.07}, {"member": "5 atoms", "note": "Its flat form's atoms differ in height by 1.2 Å, so that form isn't a level layer. In rev-vdW-DF2 its lone adatom is another, from a wider search. Its own record lists doubts.", "r²SCAN+rVV10": 0.03}, {"member": "6 atoms", "note": "Its flat form's atoms differ in height by 1.3 Å, so that form isn't a level layer. In rev-vdW-DF2 its lone adatom is another, from a wider search.", "r²SCAN+rVV10": 0.68, "PBEsol": 0.7, "rev-vdW-DF2": 0.67, "HSE06+D3(BJ)": 0.74}], "agreement": {"margin": 0.05, "all methods": {"on_each_member's_sign": {"agree": 3, "disagree": 0}, "on_each_pair's_order": {"agree": 2, "disagree": 1}}, "PBEsol against r²SCAN+rVV10": {"on_each_member's_sign": {"agree": 3, "disagree": 0}, "on_each_pair's_order": {"agree": 2, "disagree": 1}, "mean_difference": -0.1, "mean_absolute_difference_as_percent_of_the_mean_size": 9.7, "mean_absolute_difference_in_changes_between_members_as_percent_of_their_mean_size": 38.2}, "rev-vdW-DF2 against r²SCAN+rVV10": {"on_each_member's_sign": {"agree": 3, "disagree": 0}, "on_each_pair's_order": {"agree": 2, "disagree": 0, "too_close_to_tell": 1}, "mean_difference": -0.257, "mean_absolute_difference_as_percent_of_the_mean_size": 22.1, "mean_absolute_difference_in_changes_between_members_as_percent_of_their_mean_size": 53.9}, "HSE06+D3(BJ) against r²SCAN+rVV10": {"on_each_member's_sign": {"agree": 2, "disagree": 0}, "on_each_pair's_order": {"agree": 1, "disagree": 0}, "mean_difference": -0.12, "mean_absolute_difference_as_percent_of_the_mean_size": 17.6, "mean_absolute_difference_in_changes_between_members_as_percent_of_their_mean_size": 52.2}}}]}